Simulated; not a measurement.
{"material": "Pm-3m LaPd₃(111) on P4bm Ba₂TiSi₂O₈(100)", "family": "metals on semiconductors and insulators", "design": {"substrate": "Ba2TiSi2O8", "film": "LaPd3", "fit": 1}, "method": "One abrupt interface between two stoichiometric slabs in vacuum, at 0 K, with the film strained to the substrate. Indices are on the axes of each space group's standard setting. Each crystal was relaxed beforehand in r²SCAN+rVV10 in VASP. The learned potential PET-MAD ranked its faces and endings, and with D3 chose the arrangement, and but for magnetic metals and some other magnets set the film's thinning and inner displacements and each slab's far face, which DFT holds as they are. r²SCAN+rVV10 in our DFT code (PAW, 480 eV, dipole correction) relaxed up to 6 Å on each side of the interface, and the same atoms of each slab alone, for up to three pairs of endings. The values are those of the pair with the highest work of separation less the cost of its two cuts, which is the potential's less what the bare slabs gain in DFT. Band edges are those of the unstrained bulk crystals in HSE06, plus any spin–orbit shift from r²SCAN in VASP, lined up by the atoms' potentials in each slab's middle, and followed to the interface along any field there.", "check_against_measurements": {"summary": "The barriers were compared with published measurements on 249 pairs, whatever face was measured and with a pair's two barriers related by its measured gap, and were 0.45 eV off for electrons and 0.53 for holes (root mean square), with the largest misses on wide gaps. Their differences between two substrates under one metal beat predicting none, though for electrons only narrowly without the gaps of over 5 eV, but those between two metals on one substrate didn't: they were 0.44 eV off against 0.38, though 70% of those measured at 0.2 eV or more had the right sign. The works were compared with those of 62 pairs, mostly from liquid drops on ceramics or glass and then raised by 28% (the median by which the solid metals' calculated surface energies exceed their liquids' measured surface tensions), and were 0.76 J/m² too high on average, most of all on nitrides, SiC and diamond, and their differences were worse than predicting none (1.04 against 0.54 J/m²). The dipole is unchecked. Where two metals' barriers were calculated to differ by 0.65 eV or more, the measured difference was typically a third of that, so a ranking of metals is the calculation's, and may not hold in real contacts. The 25 electron barriers that were calculated at 0.6 eV or less, with 1.5 eV or more for holes, were 0.5 eV too low on average. About a fifth of the library was added after this comparison: most of its magnets, ordered alloys and semimetals, every crystal of over 24 atoms, and those with Pr, Nd or a noble gas. Eleven electron barriers with those metals, seven of them Cr's, were then 0.77 eV off, or 0.43 without Cr on BN, which was 2.2 eV too low. Three more were stopped unfinished.", "properties": {"electron barrier": {"bar": "missed, with an error in a change of substrate of 0.63 eV, against a bar of 0.40 and 1.31 for predicting no change", "least_change_taken_as_resolved": "0.65 eV"}, "hole barrier": {"bar": "missed, with an error in a change of substrate of 0.80 eV, against a bar of 0.40 and 1.71 for predicting no change", "least_change_taken_as_resolved": "0.8 eV"}}, "failed": {"a barrier's change between two metals on one substrate": "an error of 0.44 eV, against a bar of 0.40 and 0.38 for predicting no change", "work of separation": "an error in a change of 1.04 J/m², against a bar of 0.45 and 0.54 for predicting no change"}}, "known_limit": "Against measurements of liquid metals on crystals with a gap, this method's works of separation did worse than predicting no change. They are those of ideal, clean faces, and can be many times the measured ones, above all on diamond, SiC and nitrides.", "warnings": ["Only those faces of Ba₂TiSi₂O₈ that have small cells were tried, so it may have one of lower energy.", "Nothing tests how far the two crystals would react in time, or whether this interface could be grown. Other faces, endings or oxygen contents can give very different values."], "substrate": {"formula": "Ba2TiSi2O8", "space_group": "P4bm", "lattice_lengths_A": [8.534, 8.534, 5.156], "face": "(100)", "cells_in_the_ending": 1, "outer_planes_before_relaxing": "O, Ba at 1.0 Å, SiO at 1.4 Å, O at 1.8 Å", "on_the_relaxed_bare_face": "each element's outermost atom lies at a depth of 0.0 Å for O, 0.8 Å for Ba, 1.2 Å for Si and 2.6 Å for Ti", "hse06_gap_eV": 5.86, "r2scan_rvv10_gap_without_spin_orbit_coupling_eV": 4.41, "spin_orbit_coupling_included": true, "bare_ionisation_energy_eV": 7.6, "bare_electron_affinity_eV": 1.73}, "film": {"formula": "LaPd3", "space_group": "Pm-3m", "lattice_lengths_A": [4.184, 4.184, 4.184], "face": "(111)", "cells_in_the_ending": 1, "outer_planes_before_relaxing": "LaPd₃, LaPd₃ at 2.4 Å", "on_the_relaxed_bare_face": "each element's outermost atom lies at a depth of 0.0 Å for La and 0.3 Å for Pd", "note": "The lattice lengths are the unstrained crystal's, and the bare levels the strained film's.", "bare_work_function_eV": 3.6}, "fit": "3 cells of LaPd₃(111) on 2 of Ba₂TiSi₂O₈(100), with [1-21] along [01-1], in 88.0 Å² and 190 atoms; the film is strained by +0.6% and −3.8% in the plane and +1.7% along its normal", "values": {"electron_barrier_eV": 1.16, "hole_barrier_eV": 4.7, "work_of_separation_J_per_m2": 0.85, "shortest_distance_across_A": 2.31, "interface_dipole_eV": 0.71}, "standard_errors": {}, "definitions": {"electron_barrier_eV": "The substrate's conduction edge less the Fermi level.", "hole_barrier_eV": "The Fermi level less the substrate's valence edge.", "work_of_separation_J_per_m2": "The energy to part the interface into two relaxed slabs, with the film still strained.", "shortest_distance_across_A": "The shortest distance between an atom of the substrate and one of the film.", "interface_dipole_eV": "How far joining raises the film's levels against the substrate's, from where a common vacuum level puts them."}, "search": ["the learned potential PET-MAD, with D3's dispersion, relaxed 32 placings, and has a work of separation of 1.01 J/m² for this one", "Ba₂TiSi₂O₈ ends, before relaxing and in one cell of its face, in O, Ba at 1.0 Å, SiO at 1.4 Å, O at 1.8 Å", "LaPd₃ ends, before relaxing and in one cell of its face, in LaPd₃, LaPd₃ at 2.4 Å"], "other_endings": [], "bonding": "shortest distance across 2.31 Å (La–O, the film's atom first); contacts within 1.17 times their covalent radii and 0.7 Å of both atoms' shortest: La–O 2.3 per nm² at 2.31–2.44 Å, Pd–Ba 3.4 per nm² at 3.15–3.76 Å", "structure": {"cell_A": [[5.156, 8.534, 0.0], [-5.156, 8.534, 0.0], [0.0, 0.0, 48.0]], "symbols": "O Ba Si O O Ti O O O O Si Ba O O Ba Si O O Ti O O O O Si Ba O O Ba Si O O Ti O O O O Si Ba O O Ba Si O O Ti O O O O Si Ba O O Ba Si O O Ti O O O O Si Ba O O Ba Si O O Ti O O O O Si Ba O O Ba Si O O Ti O O O O Si Ba O O Ba Si O O Ti O O O O Si Ba O O Ba Si O O Ti O O O O Si Ba O O Ba Si O O Ti O O O O Si Ba O La Pd Pd Pd La Pd Pd Pd La Pd Pd Pd La Pd Pd Pd La Pd Pd Pd La Pd Pd Pd La Pd Pd Pd La Pd Pd Pd La Pd Pd Pd La Pd Pd Pd La Pd Pd Pd La Pd Pd Pd La Pd Pd Pd La Pd Pd Pd La Pd Pd Pd", "substrate_atoms": 130, "positions_from_the_learned_potential_A": [[-2.17, 13.29, 7.02], [-0.14, 12.03, 7.76], [2.45, 5.61, 8.25], [0.86, 5.6, 8.44], [3.02, 7.14, 8.53], [-2.57, 8.61, 9.6], [-4.22, 8.64, 9.88], [-2.07, 13.23, 9.59], [-2.0, 10.5, 9.6], [0.94, 3.3, 10.36], [-2.62, 11.86, 10.36], [0.02, 14.41, 10.85], [3.29, 7.96, 11.22], [-1.98, 11.98, 11.86], [0.01, 10.12, 12.17], [2.62, 7.44, 12.62], [1.04, 7.46, 12.68], [3.33, 6.03, 13.01], [-2.39, 12.8, 13.67], [1.06, 4.27, 13.67], [-1.91, 8.53, 13.67], [-1.83, 11.04, 14.33], [-4.1, 9.61, 14.74], [-2.51, 9.63, 14.76], [-0.01, 15.59, 15.15], [-1.83, 13.46, 15.43], [-1.83, 9.19, 16.17], [-0.01, 11.32, 16.46], [2.64, 5.36, 16.84], [1.05, 5.34, 16.86], [3.33, 6.77, 17.28], [-2.39, 8.53, 17.94], [-4.09, 8.53, 17.94], [-1.91, 12.8, 17.94], [-1.83, 10.3, 18.6], [1.05, 3.19, 19.01], [-2.51, 11.71, 19.03], [-0.01, 14.28, 19.41], [3.33, 7.88, 19.7], [-1.83, 12.14, 20.44], [-0.01, 10.01, 20.72], [2.64, 7.44, 21.11], [1.05, 7.46, 21.13], [3.33, 6.03, 21.54], [-2.39, 12.8, 22.2], [1.06, 4.27, 22.2], [-1.91, 8.53, 22.2], [-1.83, 11.04, 22.86], [-4.11, 9.61, 23.22], [-2.53, 9.63, 23.24], [0.03, 15.47, 23.62], [-1.96, 13.66, 23.99], [-1.88, 9.1, 24.66], [0.01, 11.2, 25.01], [2.53, 5.22, 25.47], [0.94, 5.25, 25.47], [3.13, 6.56, 26.27], [-2.55, 8.44, 26.27], [-4.21, 8.35, 26.07], [-2.08, 12.36, 26.2], [-2.09, 9.93, 27.33], [0.89, 2.96, 27.4], [-2.68, 11.45, 27.53], [-0.08, 14.01, 27.94], [-2.09, 12.36, 28.72], [-2.17, 4.75, 7.02], [-0.14, 3.49, 7.76], [-2.71, 5.61, 8.25], [0.86, 14.14, 8.44], [-2.14, 7.14, 8.53], [2.59, 8.61, 9.6], [0.94, 8.64, 9.88], [-2.07, 4.7, 9.59], [3.16, 10.5, 9.6], [0.94, 11.83, 10.36], [2.53, 11.86, 10.36], [0.02, 5.88, 10.85], [-1.87, 7.96, 11.22], [-1.98, 3.44, 11.86], [0.01, 1.59, 12.17], [-2.54, 7.44, 12.62], [-4.11, 7.46, 12.68], [-1.83, 6.03, 13.01], [-2.39, 4.27, 13.67], [1.06, 12.8, 13.67], [3.25, 8.53, 13.67], [3.33, 11.04, 14.33], [1.05, 9.61, 14.74], [2.64, 9.63, 14.76], [-0.01, 7.06, 15.15], [-1.83, 4.93, 15.43], [3.33, 9.19, 16.17], [-0.01, 2.79, 16.46], [-2.51, 5.36, 16.84], [1.05, 13.88, 16.86], [-1.83, 6.77, 17.28], [2.76, 8.53, 17.94], [1.06, 8.53, 17.94], [-1.91, 4.27, 17.94], [3.33, 10.3, 18.6], [1.05, 11.73, 19.01], [2.64, 11.71, 19.03], [-0.01, 5.75, 19.41], [-1.83, 7.88, 19.7], [-1.83, 3.61, 20.44], [-0.01, 1.48, 20.72], [-2.51, 7.44, 21.11], [-4.1, 7.46, 21.13], [-1.83, 6.03, 21.54], [-2.39, 4.27, 22.2], [1.06, 12.8, 22.2], [3.25, 8.53, 22.2], [3.33, 11.04, 22.86], [1.04, 9.61, 23.22], [2.62, 9.63, 23.25], [0.03, 6.94, 23.61], [-1.9, 5.04, 24.04], [3.25, 9.14, 24.7], [0.03, 2.74, 24.93], [-2.58, 5.21, 25.51], [0.99, 13.77, 25.45], [-1.98, 6.55, 26.31], [2.53, 8.43, 26.28], [0.89, 8.39, 25.99], [-2.03, 3.87, 26.37], [2.88, 9.87, 27.46], [0.85, 11.66, 27.48], [2.42, 11.47, 27.6], [-0.05, 5.19, 28.06], [-2.02, 3.45, 28.95], [1.25, 12.92, 40.98], [1.23, 4.38, 40.68], [-1.32, 2.97, 40.67], [-1.33, 5.79, 40.68], [-2.21, 7.22, 38.32], [-2.26, 4.38, 38.35], [0.38, 5.82, 38.35], [0.38, 14.31, 38.35], [-0.49, 4.38, 35.89], [-0.49, 12.91, 35.89], [-3.07, 5.8, 35.89], [2.09, 11.49, 35.89], [1.24, 12.89, 33.45], [1.25, 4.39, 33.5], [-1.38, 2.93, 33.42], [-1.37, 5.81, 33.43], [-2.25, 7.29, 30.95], [-2.15, 4.49, 31.06], [0.38, 11.46, 31.15], [0.32, 14.38, 31.12], [1.25, 7.23, 40.98], [-3.93, 7.22, 40.68], [-1.32, 14.35, 40.67], [3.83, 8.64, 40.68], [2.95, 10.07, 38.32], [2.89, 7.22, 38.35], [-4.77, 8.66, 38.35], [0.38, 8.62, 38.35], [-0.49, 15.75, 35.89], [-0.49, 7.22, 35.89], [2.09, 8.64, 35.89], [2.09, 5.8, 35.89], [1.26, 7.25, 33.44], [-3.89, 7.22, 33.48], [-1.35, 14.33, 33.47], [3.79, 8.67, 33.4], [2.98, 10.08, 30.48], [2.94, 7.22, 30.97], [0.38, 5.83, 31.11], [0.39, 8.65, 31.08], [-3.91, 10.07, 40.98], [1.23, 10.07, 40.68], [-1.32, 8.66, 40.67], [-1.33, 11.48, 40.68], [-2.21, 12.91, 38.32], [-2.26, 10.07, 38.35], [0.38, 11.51, 38.35], [0.38, 2.93, 38.35], [-0.49, 10.06, 35.89], [-0.49, 1.53, 35.89], [-3.07, 11.49, 35.89], [-3.07, 8.64, 35.89], [-3.96, 10.06, 33.46], [1.3, 10.06, 33.42], [-1.35, 8.62, 33.49], [-1.36, 11.5, 33.5], [-2.24, 12.87, 30.94], [-2.14, 10.02, 31.17], [-4.86, 8.61, 31.09], [0.33, 2.96, 31.17]], "relaxed_positions_A": [[-2.17, 13.29, 7.02], [-0.14, 12.03, 7.76], [2.45, 5.61, 8.25], [0.86, 5.6, 8.44], [3.02, 7.14, 8.53], [-2.57, 8.61, 9.6], [-4.22, 8.64, 9.88], [-2.07, 13.23, 9.59], [-2.0, 10.5, 9.6], [0.94, 3.3, 10.36], [-2.62, 11.86, 10.36], [0.02, 14.41, 10.85], [3.29, 7.96, 11.22], [-1.98, 11.98, 11.86], [0.01, 10.12, 12.17], [2.62, 7.44, 12.62], [1.04, 7.46, 12.68], [3.33, 6.03, 13.01], [-2.39, 12.8, 13.67], [1.06, 4.27, 13.67], [-1.91, 8.53, 13.67], [-1.83, 11.04, 14.33], [-4.1, 9.61, 14.74], [-2.51, 9.63, 14.76], [-0.01, 15.59, 15.15], [-1.83, 13.46, 15.43], [-1.83, 9.19, 16.17], [-0.01, 11.32, 16.46], [2.64, 5.36, 16.84], [1.05, 5.34, 16.86], [3.33, 6.77, 17.28], [-2.39, 8.53, 17.94], [-4.09, 8.53, 17.94], [-1.91, 12.8, 17.94], [-1.83, 10.3, 18.6], [1.05, 3.19, 19.01], [-2.51, 11.71, 19.03], [-0.01, 14.28, 19.41], [3.33, 7.88, 19.7], [-1.83, 12.14, 20.44], [-0.01, 10.01, 20.72], [2.64, 7.44, 21.11], [1.05, 7.46, 21.13], [3.33, 6.03, 21.54], [-2.39, 12.8, 22.2], [1.06, 4.27, 22.2], [-1.91, 8.53, 22.2], [-1.83, 11.04, 22.86], [-4.12, 9.61, 23.21], [-2.54, 9.63, 23.25], [0.0, 15.51, 23.69], [-1.96, 13.62, 23.97], [-1.88, 9.1, 24.66], [-0.0, 11.17, 25.07], [2.52, 5.2, 25.45], [0.93, 5.22, 25.45], [3.13, 6.56, 26.2], [-2.53, 8.45, 26.3], [-4.19, 8.4, 26.04], [-2.07, 12.38, 26.23], [-2.06, 9.96, 27.31], [0.9, 2.95, 27.41], [-2.68, 11.47, 27.55], [-0.1, 14.0, 27.96], [-2.11, 12.37, 28.76], [-2.17, 4.75, 7.02], [-0.14, 3.49, 7.76], [-2.71, 5.61, 8.25], [0.86, 14.14, 8.44], [-2.14, 7.14, 8.53], [2.59, 8.61, 9.6], [0.94, 8.64, 9.88], [-2.07, 4.7, 9.59], [3.16, 10.5, 9.6], [0.94, 11.83, 10.36], [2.53, 11.86, 10.36], [0.02, 5.88, 10.85], [-1.87, 7.96, 11.22], [-1.98, 3.44, 11.86], [0.01, 1.59, 12.17], [-2.54, 7.44, 12.62], [-4.11, 7.46, 12.68], [-1.83, 6.03, 13.01], [-2.39, 4.27, 13.67], [1.06, 12.8, 13.67], [3.25, 8.53, 13.67], [3.33, 11.04, 14.33], [1.05, 9.61, 14.74], [2.64, 9.63, 14.76], [-0.01, 7.06, 15.15], [-1.83, 4.93, 15.43], [3.33, 9.19, 16.17], [-0.01, 2.79, 16.46], [-2.51, 5.36, 16.84], [1.05, 13.88, 16.86], [-1.83, 6.77, 17.28], [2.76, 8.53, 17.94], [1.06, 8.53, 17.94], [-1.91, 4.27, 17.94], [3.33, 10.3, 18.6], [1.05, 11.73, 19.01], [2.64, 11.71, 19.03], [-0.01, 5.75, 19.41], [-1.83, 7.88, 19.7], [-1.83, 3.61, 20.44], [-0.01, 1.48, 20.72], [-2.51, 7.44, 21.11], [-4.1, 7.46, 21.13], [-1.83, 6.03, 21.54], [-2.39, 4.27, 22.2], [1.06, 12.8, 22.2], [3.25, 8.53, 22.2], [3.33, 11.04, 22.86], [1.03, 9.62, 23.19], [2.61, 9.63, 23.25], [-0.0, 6.96, 23.67], [-1.92, 5.03, 24.02], [3.25, 9.11, 24.68], [-0.0, 2.67, 25.02], [-2.59, 5.21, 25.49], [0.97, 13.78, 25.44], [-1.98, 6.57, 26.25], [2.51, 8.42, 26.27], [0.87, 8.4, 25.94], [-2.05, 3.9, 26.38], [2.88, 9.9, 27.34], [0.85, 11.67, 27.49], [2.41, 11.47, 27.6], [-0.09, 5.15, 28.11], [-2.0, 3.41, 28.95], [1.26, 13.0, 41.04], [1.24, 4.46, 40.73], [-1.31, 3.05, 40.73], [-1.32, 5.87, 40.73], [-2.2, 7.3, 38.37], [-2.25, 4.46, 38.4], [0.39, 5.9, 38.4], [0.39, 14.39, 38.4], [-0.48, 4.46, 35.94], [-0.48, 12.99, 35.94], [-3.06, 5.88, 35.94], [2.1, 11.57, 35.94], [1.24, 12.98, 33.5], [1.24, 4.47, 33.55], [-1.38, 3.02, 33.46], [-1.37, 5.89, 33.47], [-2.21, 7.38, 30.99], [-2.17, 4.58, 31.08], [0.36, 11.53, 31.19], [0.33, 14.47, 31.14], [1.26, 7.31, 41.04], [-3.92, 7.3, 40.73], [-1.31, 14.43, 40.73], [3.84, 8.72, 40.73], [2.96, 10.15, 38.37], [2.9, 7.3, 38.4], [-4.76, 8.75, 38.4], [0.39, 8.7, 38.4], [-0.48, 15.84, 35.94], [-0.48, 7.3, 35.94], [2.1, 8.72, 35.94], [2.1, 5.88, 35.94], [1.25, 7.33, 33.49], [-3.91, 7.3, 33.5], [-1.35, 14.41, 33.53], [3.8, 8.74, 33.45], [3.01, 10.16, 30.61], [2.96, 7.29, 31.03], [0.36, 5.9, 31.14], [0.4, 8.73, 31.09], [-3.9, 10.15, 41.04], [1.24, 10.15, 40.73], [-1.31, 8.74, 40.73], [-1.32, 11.56, 40.73], [-2.2, 12.99, 38.37], [-2.25, 10.15, 38.4], [0.39, 11.59, 38.4], [0.39, 3.01, 38.4], [-0.48, 10.15, 35.94], [-0.48, 1.61, 35.94], [-3.06, 11.57, 35.94], [-3.06, 8.72, 35.94], [-3.95, 10.13, 33.52], [1.29, 10.14, 33.47], [-1.35, 8.71, 33.51], [-1.35, 11.56, 33.54], [-2.22, 12.96, 30.99], [-2.17, 10.11, 31.18], [-4.83, 8.71, 31.1], [0.34, 3.08, 31.22]], "largest_force_eV_per_A": 0.063}, "run_times": ["structure search with the learned potential PET-MAD and D3 (190 atoms): 512 s on 16 vCPUs (AMD EPYC).", "r²SCAN+rVV10 potentials and edges of a bulk crystal in our DFT code (26 atoms): 10 s on 16 vCPUs (AMD EPYC).", "HSE06 band edges of a bulk crystal in our DFT code (26 atoms): 10 s on 60 vCPUs (AMD EPYC).", "r²SCAN+rVV10 relaxation of a slab in our DFT code, 3 runs (60 to 190 atoms): 54 to 1,642 s each on 16 vCPUs (AMD EPYC, Intel Xeon).", "r²SCAN+rVV10 single point of a slab in our DFT code (190 atoms): 570 s on 60 vCPUs (Intel Xeon).", "r²SCAN+rVV10 single point of a slab in our DFT code, 2 runs (60 to 130 atoms): 91 to 152 s each on 16 vCPUs (AMD EPYC)."]}